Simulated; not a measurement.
{"formula": "Ca2Ag2Ga", "space_group": "Immm", "property": "plasma frequency and Fermi velocity", "method": {"name": "r²SCAN", "program": "The DFT code and BoltzTraP2 26.3.1", "known_error": "In our tests on 28 metals, its plasma frequencies missed the measured ones by 13% in the median and were mostly too high, most of all in the magnets Fe and FeSn, at 1.7 and 2.6 times the measured."}, "notes": ["BoltzTraP2 interpolated the bands from 298 irreducible k-points. The sums over the Fermi surface are at 300 K, without spin–orbit coupling. The plasma frequency is Drude's, unscreened. All electrons are taken to have one mean free path λ, which isn't calculated. Correlations that make electrons heavier are left out."], "structure": {"cell": {"a": 4.484, "b": 5.788, "c": 9.083}, "sites": [["Ca", "4i", 0, 0, 0.3029], ["Ag", "4g", 0, 0.2585, 0], ["Ga", "2b", 0, 0.5, 0.5]], "relaxed_in": "r²SCAN", "starting_structure": "a guess, made by putting other elements into another crystal's structure, and relaxing or resizing it with learned potentials"}, "values": {"plasma_frequency_eV": 4.42, "rms_fermi_velocity_1e5_m_per_s": 6.65, "resistivity_times_mean_free_path_1e-16_ohm_m2": 18.4, "lowest_plasma_frequency_eV": 2.78, "highest_plasma_frequency_eV": 5.85, "resistivity_times_mean_free_path_along_best_axis_1e-16_ohm_m2": 11.7, "resistivity_times_mean_free_path_along_worst_axis_1e-16_ohm_m2": 37.8}, "ground_state": {"method": "r²SCAN", "program": "dft", "energy_above_hull_meV_per_atom": 24, "magnetic_order": "none"}, "notes_on_the_results": {"notes": ["The plasma frequency is 5.85 eV along a, 4.08 along b and 2.78 along c, with a root mean square of 4.42. On their own k-mesh, these sums have 0.40 states per eV and atom at the Fermi level.", "The resistivity times λ is 11.7 × 10⁻¹⁶ Ω m² along a, 19.6 along b and 37.8 along c, with a harmonic mean of 18.4."]}, "run_times": {"this_property": ["r²SCAN single point with band energies, 3 runs (5 atoms, 432 k-points): from 12 s (bands at 136 k-points) to 30 s (bands at 320 k-points) on 4 vCPUs (AMD EPYC), summing to 61 s.", "BoltzTraP2, band interpolation and Boltzmann transport, 2 runs (5 atoms): 7 s (3 bands, 136 irreducible k-points) and 7 s (4 bands, 298 irreducible k-points) on 4 vCPUs (AMD EPYC).", "Together these used 5.0 vCPU-minutes."]}}